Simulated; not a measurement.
{"formula": "Y2Ga2Te", "space_group": "R-3m", "property": "orbital make-up of the electronic states", "method": {"name": "r²SCAN, with Löwdin's projections of the states", "program": "our DFT code", "known_error": "In our tests on 61 crystals, our DFT code and VASP agreed within 0.05 eV on a centre and 1 point on a share nine times in ten, but another choice of orbitals often changes a share by 10 to 60% of itself, and typically moves a centre by 0.1 eV, or by 0.3 for an early metal's d and 0.7 for a metal's p."}, "notes": ["Our DFT code projects the states on free atoms' orbitals, made orthogonal by Löwdin's method, and our own script averages over energy, so counts and shares are approximate.", "A shell's centre is the mean energy of the middle 80% of its filled states, over all its element's atoms, and its marks are the means around their 10% and 90% points. Its count includes its share of the bonds, so a formally empty shell has one too.", "Energies are from the Fermi level, and states are counted down to −17 eV. A shell may have gaps between its marks, so its centre is a mean and needn't be a level. Weight in a distant band can pull a mark far out, and the centre too.", "Densities of states are of both spins, and are converged to about 5%, except beside narrow peaks and in dips. Those at the Fermi level are averaged over about 0.1 eV, so beside a steep edge they take in its tail.", "The rest of the states lies in shells that aren't named, such as most elements' outer s, or in no orbital, as between the atoms. Most metals' empty p shells aren't projected on, so their neighbours' counts and shares take in part of that weight.", "The d shell of Y is wide enough to take in part of the neighbours' states, so its weight in the filled states and at the Fermi level can be too high.", "These states are calculated without spin–orbit coupling, which would split Te 5p."], "structure": {"cell": {"a": 4.189, "c": 24.037}, "sites": [["Y", "6c", 0, 0, 0.4158], ["Ga", "6c", 0, 0, 0.1798], ["Te", "3a", 0, 0, 0]], "relaxed_in": "r²SCAN", "starting_structure": "a guess, made by putting other elements into another crystal's structure, and relaxing or resizing it with learned potentials"}, "values": {"filled_shells": {"Y 4d": {"electrons_per_atom": 2.1, "centre_eV": -2.66, "lower_mark_eV": null, "upper_mark_eV": -0.5}, "Ga 4s": {"electrons_per_atom": 1.0, "centre_eV": -7.05, "lower_mark_eV": -9.4, "upper_mark_eV": -3.3}, "Ga 4p": {"electrons_per_atom": 2.4, "centre_eV": -2.9, "lower_mark_eV": null, "upper_mark_eV": -0.9}, "Te 5s": {"electrons_per_atom": 1.6, "centre_eV": -12.17, "lower_mark_eV": -12.5, "upper_mark_eV": -11.7}, "Te 5p": {"electrons_per_atom": 4.5, "centre_eV": -3.8, "lower_mark_eV": -4.9, "upper_mark_eV": -2.5}}, "states_at_the_fermi_level_per_eV_per_atom": 0.16, "mean_states_per_eV_per_atom_in_ranges_from_the_fermi_level": {"−1.5 to 0 eV": 0.35, "−0.3 to 0 eV": 0.22, "0 to 0.3 eV": 0.17, "0 to 1.5 eV": 0.32}, "shares_at_the_fermi_level_percent": {"Y 4d": 70, "Ga 4p": 18, "Te 5p": 6, "Ga 4s": 1, "the rest": 4}, "states_at_the_fermi_level_per_eV_per_atom_of_its_element": {"Y 4d": 0.28, "Ga 4s": 0.006, "Ga 4p": 0.071, "Te 5s": 0.001, "Te 5p": 0.05}}, "ground_state": {"method": "r²SCAN", "program": "our DFT code", "energy_above_hull_meV_per_atom": 0, "magnetic_order": "none"}, "notes_on_the_results": {"notes": ["Part of Y 4d lies far down, among the s bands, which pull its lower mark down to −7.7 eV, so that isn't given as a value.", "Part of Ga 4p lies far down, among the s bands, which pull its lower mark down to −7.3 eV, so that isn't given as a value.", "Within 1.5 eV of the Fermi level the density of states, per eV and atom and averaged over about 0.1 eV, is highest (0.58) at the upper end of that range. Within 1.5 eV of the Fermi level it is lowest (0.15) at +0.05 eV."]}, "run_times": {"this_property": ["Our DFT code, r²SCAN single point with density of states (5 atoms, 10×10×10 k-mesh, 18×18×18 k-mesh for the density of states): 19 s on 16 vCPUs (AMD EPYC)."]}}